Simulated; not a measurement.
{"series": "added Cl (1 for each (1×1) cell), on bare (10-10) faces of the class: nitride", "what_changes": "the material, and with it the slab's cell and thickness", "about": "These values are gathered from the members' own records, and the series may have further members that aren't given here. A pair of members is compared in the methods that have both. The methods disagree on it if two put it in opposite orders, each by more than any stated margin, and it's otherwise too close to tell if one is within that margin. Signs are counted likewise. A percentage is null where the mean size is within the margin. Agreement between methods doesn't show that they're right.", "quantities": [{"quantity": "the mean energy of 1/2 Cl₂(g) → Cl(surface), in eV", "methods_and_checks": ["r²SCAN+rVV10, on the lowest structures that a search on learned potentials and DFT's relaxations found. A mean or a change counts from the starting surface. RPBE, rev-vdW-DF2 and HSE06 are single points on the r²SCAN+rVV10 structures and lattice, and of those only rev-vdW-DF2 has dispersion. The cell keeps the untreated lattice, so a modified layer can be strained. Energies have no zero-point, thermal or spin–orbit terms, and none is a barrier. These values haven't been checked against measurements."], "members": [{"member": "bare AlN(10-10), at 6.5 per nm²", "note": "Back bonds broken in the cell: 6. Added atoms that lie beneath a neighbour: 0. New bonds among the surface's own atoms: 2 Al–N and 1 N–N. Formed, and still on the surface: 1 N₂.", "r²SCAN+rVV10": -2.35, "RPBE": -1.89, "rev-vdW-DF2": -2.15, "HSE06": -2.11}, {"member": "bare GaN(10-10), at 6.1 per nm²", "note": "Back bonds broken in the cell: 6. Added atoms that lie beneath a neighbour: 0. Atoms other than H, N, O, S and halogens that lie over 1.2 Å from the starting places that they best match: 1 Ga (up to 1.2 Å). New bonds among the surface's own atoms: 1 Ga–Ga, 2 N–N and 2 Ga–N. DFT also reached a lower structure, which doesn't count, as N₂ had come off it. The lowest that doesn't count lies 0.24 eV a cell below this one (2% of the first reaction's size). Formed, and still on the surface: 1 N₃.", "r²SCAN+rVV10": -1.81, "RPBE": -1.4, "rev-vdW-DF2": -1.65, "HSE06": -1.58}], "agreement": {"margin": 0.03, "all methods": {"on_each_member's_sign": {"agree": 2, "disagree": 0}, "on_each_pair's_order": {"agree": 1, "disagree": 0}}, "RPBE against r²SCAN+rVV10": {"on_each_member's_sign": {"agree": 2, "disagree": 0}, "on_each_pair's_order": {"agree": 1, "disagree": 0}, "mean_difference": 0.435, "mean_absolute_difference_as_percent_of_the_mean_size": 20.9, "mean_absolute_difference_in_changes_between_members_as_percent_of_their_mean_size": 9.3}, "rev-vdW-DF2 against r²SCAN+rVV10": {"on_each_member's_sign": {"agree": 2, "disagree": 0}, "on_each_pair's_order": {"agree": 1, "disagree": 0}, "mean_difference": 0.18, "mean_absolute_difference_as_percent_of_the_mean_size": 8.7, "mean_absolute_difference_in_changes_between_members_as_percent_of_their_mean_size": 7.4}, "HSE06 against r²SCAN+rVV10": {"on_each_member's_sign": {"agree": 2, "disagree": 0}, "on_each_pair's_order": {"agree": 1, "disagree": 0}, "mean_difference": 0.235, "mean_absolute_difference_as_percent_of_the_mean_size": 11.3, "mean_absolute_difference_in_changes_between_members_as_percent_of_their_mean_size": 1.9}}}, {"quantity": "the rise of the vacuum level over the slab's inside, in eV", "methods_and_checks": ["r²SCAN+rVV10, on the lowest structures that a search on learned potentials and DFT's relaxations found. A mean or a change counts from the starting surface. RPBE, rev-vdW-DF2 and HSE06 are single points on the r²SCAN+rVV10 structures and lattice, and of those only rev-vdW-DF2 has dispersion. The cell keeps the untreated lattice, so a modified layer can be strained. Energies have no zero-point, thermal or spin–orbit terms, and none is a barrier. These values haven't been checked against measurements. A rebuilt layer's shift of levels depends on the structure that its search ended in, which all the methods share. In 76 such layers a second search moved it by a mean 22% (0.24 eV) in r²SCAN+rVV10, and by up to 2 eV, with a change of sign. It moved 78 plain overlayers' shifts by a mean 4%, and seven of those by 0.05 to 0.5 eV."], "members": [{"member": "bare AlN(10-10), at 6.5 per nm²", "r²SCAN+rVV10": 1.64, "RPBE": 1.64, "rev-vdW-DF2": 1.52, "HSE06": 1.76}, {"member": "bare GaN(10-10), at 6.1 per nm²", "r²SCAN+rVV10": 1.81, "RPBE": 1.84, "rev-vdW-DF2": 1.67, "HSE06": 1.95}], "agreement": {"margin": 0.03, "all methods": {"on_each_member's_sign": {"agree": 2, "disagree": 0}, "on_each_pair's_order": {"agree": 1, "disagree": 0}}, "RPBE against r²SCAN+rVV10": {"on_each_member's_sign": {"agree": 2, "disagree": 0}, "on_each_pair's_order": {"agree": 1, "disagree": 0}, "mean_difference": 0.015, "mean_absolute_difference_as_percent_of_the_mean_size": 0.9, "mean_absolute_difference_in_changes_between_members_as_percent_of_their_mean_size": 17.6}, "rev-vdW-DF2 against r²SCAN+rVV10": {"on_each_member's_sign": {"agree": 2, "disagree": 0}, "on_each_pair's_order": {"agree": 1, "disagree": 0}, "mean_difference": -0.13, "mean_absolute_difference_as_percent_of_the_mean_size": 7.5, "mean_absolute_difference_in_changes_between_members_as_percent_of_their_mean_size": 11.8}, "HSE06 against r²SCAN+rVV10": {"on_each_member's_sign": {"agree": 2, "disagree": 0}, "on_each_pair's_order": {"agree": 1, "disagree": 0}, "mean_difference": 0.13, "mean_absolute_difference_as_percent_of_the_mean_size": 7.5, "mean_absolute_difference_in_changes_between_members_as_percent_of_their_mean_size": 11.8}}}]}